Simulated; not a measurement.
{"series": "Diffusion of the host's own atoms along the Σ5 (210)[001] symmetric tilt boundary of metals", "what_changes": "the host", "about": "These values are gathered from the members' own records, and the series may have further members that aren't given here. A pair of members is compared in the methods that have both. The methods disagree on it if two put it in opposite orders, each by more than any stated margin, and it's otherwise too close to tell if one is within that margin. Signs are counted likewise. A percentage is null where the mean size is within the margin. Agreement between methods doesn't show that they're right.", "quantities": [{"quantity": "activation energy in the easiest direction, in eV", "methods_and_checks": [{"for": ["Al (fcc)", "Cu (fcc)", "Nb (bcc)", "Mo (bcc)", "Rh (fcc)", "Ag (fcc)", "Ta (bcc)", "W (bcc)", "Ir (fcc)", "Au (fcc)"], "about": "r²SCAN forms and saddles in the DFT code, from a learned potential's search, with the other methods as single points on those structures, scaled to their own lattices. They're at 0 K, with one defect in a small periodic cell. Each activation energy counts from the lowest state in its own cell, so a boundary that binds the mover can have a higher one than the crystal and still carry more. H, B, C, N and O were made to travel only as interstitials. This sort missed its lab check, of activation energies in metals. Differences between guests in one metal were off by 0.41 eV, or 148% of their measured size. Differences between metals' self-diffusion were off by 0.50 eV, or 54% of their measured size. Most guests' measurements are of the triple product, which includes segregation, and were compared with the route's top over the guest in the perfect crystal. The median of three of our higher-energy boundaries stood for a polycrystal. Each was taken in its easiest direction, though a real polycrystal needs the harder ones too."}, {"for": ["Ni (fcc)", "Pt (fcc)"], "about": "Each activation energy counts from the lowest state in its own cell, so a boundary that binds the mover can have a higher one than the crystal and still carry more. H, B, C, N and O were made to travel only as interstitials. This sort missed its lab check, of activation energies in metals. Differences between guests in one metal were off by 0.41 eV, or 148% of their measured size. Differences between metals' self-diffusion were off by 0.50 eV, or 54% of their measured size. Most guests' measurements are of the triple product, which includes segregation, and were compared with the route's top over the guest in the perfect crystal. The median of three of our higher-energy boundaries stood for a polycrystal. Each was taken in its easiest direction, though a real polycrystal needs the harder ones too."}], "members": [{"member": "Al (fcc)", "r²SCAN": 0.7, "PBEsol": 0.51, "RPBE": 0.49}, {"member": "Ni (fcc)"}, {"member": "Cu (fcc)", "r²SCAN": 0.77, "PBEsol": 0.75, "RPBE": 0.61}, {"member": "Nb (bcc)", "note": "For the Nb interstitial, at the boundary: in its lowest form the two sides have sheared by 0.5 Å, which one defect couldn't do to a wide boundary, so its energy depends on the cell's coverage.", "r²SCAN": 0.66, "PBEsol": 0.8, "RPBE": 0.65}, {"member": "Mo (bcc)", "note": "For the Mo vacancy, at the boundary: its highest hop along [001] moves 4 atoms at once, by 6.6 Å in all, in a cell only 7.0 Å wide, so its barrier may depend on that width. For the Mo interstitial, at the boundary: in this narrow cell it can travel through its periodic image, by a closed row of displaced atoms or by leaving a part of itself behind, which is no lone defect's route. Such forms, and the hops whose proposed paths do so, were set aside. ", "r²SCAN": 0.81, "PBEsol": 0.88, "RPBE": 0.75}, {"member": "Rh (fcc)", "r²SCAN": 1.97, "PBEsol": 2.1, "RPBE": 1.8}, {"member": "Ag (fcc)", "r²SCAN": 0.53, "PBEsol": 0.64, "RPBE": 0.46}, {"member": "Ta (bcc)", "r²SCAN": 2.02, "PBEsol": 1.75, "RPBE": 1.82}, {"member": "W (bcc)", "note": "For the W vacancy, at the boundary: its highest hop along [001] moves 5 atoms at once, by 8.3 Å in all, in a cell only 7.1 Å wide, so its barrier may depend on that width. For the W interstitial, at the boundary: in its lowest form the two sides have sheared by 0.4 Å, which one defect couldn't do to a wide boundary, so its energy depends on the cell's coverage.", "r²SCAN": 1.02, "PBEsol": 1.06, "RPBE": 0.93}, {"member": "Ir (fcc)", "r²SCAN": 2.66, "PBEsol": 2.82, "RPBE": 2.44}, {"member": "Pt (fcc)"}, {"member": "Au (fcc)", "r²SCAN": 0.52, "PBEsol": 0.64, "RPBE": 0.43}]}, {"quantity": "activation energy in the easiest direction less the perfect crystal's, in eV", "methods_and_checks": [{"for": ["Al (fcc)", "Cu (fcc)", "Nb (bcc)", "Mo (bcc)", "Rh (fcc)", "Ag (fcc)", "Ta (bcc)", "W (bcc)", "Ir (fcc)", "Au (fcc)"], "about": "r²SCAN forms and saddles in the DFT code, from a learned potential's search, with the other methods as single points on those structures, scaled to their own lattices. They're at 0 K, with one defect in a small periodic cell. Each activation energy counts from the lowest state in its own cell, so a boundary that binds the mover can have a higher one than the crystal and still carry more. H, B, C, N and O were made to travel only as interstitials. This sort missed its lab check, of activation energies in metals. Differences between guests in one metal were off by 0.41 eV, or 148% of their measured size. Differences between metals' self-diffusion were off by 0.50 eV, or 54% of their measured size. Most guests' measurements are of the triple product, which includes segregation, and were compared with the route's top over the guest in the perfect crystal. The median of three of our higher-energy boundaries stood for a polycrystal. Each was taken in its easiest direction, though a real polycrystal needs the harder ones too."}, {"for": ["Ni (fcc)", "Pt (fcc)"], "about": "Each activation energy counts from the lowest state in its own cell, so a boundary that binds the mover can have a higher one than the crystal and still carry more. H, B, C, N and O were made to travel only as interstitials. This sort missed its lab check, of activation energies in metals. Differences between guests in one metal were off by 0.41 eV, or 148% of their measured size. Differences between metals' self-diffusion were off by 0.50 eV, or 54% of their measured size. Most guests' measurements are of the triple product, which includes segregation, and were compared with the route's top over the guest in the perfect crystal. The median of three of our higher-energy boundaries stood for a polycrystal. Each was taken in its easiest direction, though a real polycrystal needs the harder ones too."}], "members": [{"member": "Al (fcc)", "r²SCAN": -0.81, "PBEsol": -0.88, "RPBE": -0.76}, {"member": "Ni (fcc)"}, {"member": "Cu (fcc)", "r²SCAN": -1.19, "PBEsol": -1.32, "RPBE": -1.08}, {"member": "Nb (bcc)", "note": "For the Nb interstitial, at the boundary: in its lowest form the two sides have sheared by 0.5 Å, which one defect couldn't do to a wide boundary, so its energy depends on the cell's coverage.", "r²SCAN": -2.56, "PBEsol": -2.46, "RPBE": -2.42}, {"member": "Mo (bcc)", "note": "For the Mo vacancy, at the boundary: its highest hop along [001] moves 4 atoms at once, by 6.6 Å in all, in a cell only 7.0 Å wide, so its barrier may depend on that width. For the Mo interstitial, at the boundary: in this narrow cell it can travel through its periodic image, by a closed row of displaced atoms or by leaving a part of itself behind, which is no lone defect's route. Such forms, and the hops whose proposed paths do so, were set aside. ", "r²SCAN": -3.6, "PBEsol": -3.34, "RPBE": -3.2}, {"member": "Rh (fcc)", "r²SCAN": -1.74, "PBEsol": -1.97, "RPBE": -1.64}, {"member": "Ag (fcc)", "r²SCAN": -0.91, "PBEsol": -1.08, "RPBE": -0.73}, {"member": "Ta (bcc)", "r²SCAN": -1.87, "PBEsol": -2.09, "RPBE": -1.76}, {"member": "W (bcc)", "note": "For the W vacancy, at the boundary: its highest hop along [001] moves 5 atoms at once, by 8.3 Å in all, in a cell only 7.1 Å wide, so its barrier may depend on that width. For the W interstitial, at the boundary: in its lowest form the two sides have sheared by 0.4 Å, which one defect couldn't do to a wide boundary, so its energy depends on the cell's coverage.", "r²SCAN": -4.47, "PBEsol": -4.09, "RPBE": -3.95}, {"member": "Ir (fcc)", "r²SCAN": -1.67, "PBEsol": -1.89, "RPBE": -1.63}, {"member": "Pt (fcc)"}, {"member": "Au (fcc)", "r²SCAN": -0.41, "PBEsol": -0.65, "RPBE": -0.34}]}]}